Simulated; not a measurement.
{"formula": "Hf6Sn2P", "space_group": "P-62m", "property": "Bader charges", "method": {"name": "r²SCAN, with Bader's analysis of the density", "program": "our DFT code", "known_error": "In our tests on over 100 crystals, our DFT code's and VASP's mean charges of an element differed by 0.01 e in the median, and by about 0.3 e at most, in perchlorates, where our DFT code's match a calculation with all the electrons."}, "notes": ["Sites are numbered by element in the order of the structure's list, and are given only where an element's atoms differ by 0.05 e or more.", "A Bader charge is not an oxidation state: in a salt it's usually smaller, and in an alloy it also counts how the atoms share the space.", "Our own script averages the atoms' charges, and gives any maximum of the density on a bond between two like atoms of a non-metal or metalloid to those atoms.", "Electrons between the atoms, as in an electride, count as an atom's unless the density has a maximum there.", "The values leave out spin–orbit coupling."], "structure": {"cell": {"a": 7.509, "c": 3.781}, "sites": [["Hf", "3f", 0.2421, 0, 0], ["Hf", "3g", 0.6124, 0, 0.5], ["Sn", "2c", "1/3", "2/3", 0], ["P", "1b", 0, 0, 0.5]], "relaxed_in": "r²SCAN", "starting_structure": "a guess, made by putting other elements into a known structure and scaling its cell"}, "values": {"mean_charges_e": {"Hf": 0.95, "Sn": -1.74, "P": -2.23}, "charges_of_unlike_sites_e": {"Hf1": 0.89, "Hf2": 1.01}, "mean_basin_volumes_Å3": {"Hf": 17.6, "Sn": 28.6, "P": 21.6}}, "ground_state": {"method": "r²SCAN", "program": "our DFT code", "energy_above_hull_meV_per_atom": 0, "magnetic_order": "none"}, "run_times": {"this_property": ["Our DFT code, r²SCAN single point with Bader charges (9 atoms, 637 k-points): 52 s on 4 vCPUs (AMD EPYC)."]}}